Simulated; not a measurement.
{"formula": "HfTi3Mn8", "space_group": "P3m1", "property": "magnetic ground state among collinear orders", "method": {"name": "r²SCAN", "program": "dft", "known_error": "On metals of V to Ni other than oxides and halides in our tests, it told rightly whether a magnet has a net moment or is an antiferromagnet in 82 of 96, made strong magnets' net moments 14% too large on average, and gave moments to 13 of 22 that have no magnetic order. Its competing phases and elements may have used any of our builds. Put on one zero, their energies agreed within 0.13 meV per atom in nine of ten, but about one magnetic run in fifty ended in another state."}, "notes": ["The moments are spins alone, and a site's is that within a sphere whose radius is about 0.4 of its atom's shortest bond.", "A label such as Ti1 counts that element's sites, in the structure's order.", "The values with spin–orbit coupling rest on a further run, with no atom moved and the spins started along c. All the others leave it out.", "Plain r²SCAN's moments in the antiferromagnetic metals that we tested were about right where the measured ones are large, but 1 to 2 μB too high where those are about 2 μB or less. Plain r²SCAN also gives moments, small or large, to many metals that have no magnetic order."], "caution": "Some of these results are doubtful; see the notes after them.", "values": {"magnetic_order": "antiferromagnetic", "kind_of_order_is_decided_in_this_method": true, "net_moment_μB_per_formula_unit": 0.0, "site_moments_μB": {"Hf": [0.17, -0.17], "Ti1": [0.57, -0.57], "Ti2": [0.49, -0.49], "Ti3": [0.57, -0.57], "Mn1": [2.86, -2.86], "Mn2": [2.98, -2.98], "Mn3": [2.94, -2.94, 2.87, -2.87], "Mn4": [2.93, -2.93, 2.85, -2.85]}, "with_spin_orbit": {"sizes_of_spin_moments_μB": {"Hf": 0.17, "Ti": 0.54, "Mn": {"from": 2.85, "to": 2.99}}}, "without_it_on_the_same_k_points": {"sizes_of_spin_moments_μB": {"Hf": 0.17, "Ti": 0.54, "Mn": {"from": 2.86, "to": 2.99}}}, "list_of_orders": [{"order": "the ground state's order (spins opposed in 2/3 of the Mn3–Mn3 pairs at 2.43 Å, all of the Mn1–Mn4 pairs at 2.47 Å, all of the Mn2–Mn4 pairs at 2.51 Å and 2/3 of the Mn4–Ti1 pairs at 2.86 Å)", "energy_meV_per_magnetic_atom": -194}, {"order": "spins opposed in none of the Mn3–Mn3 pairs at 2.43 Å, all of the Mn1–Mn4 pairs at 2.47 Å, all of the Mn2–Mn4 pairs at 2.51 Å and all of the Mn4–Ti1 pairs at 2.86 Å (0.9 μB on Ti)", "energy_meV_per_magnetic_atom": -150}, {"order": "spins opposed in 2/3 of the Mn3–Mn3 pairs at 2.43 Å, 1/3 of the Mn1–Mn4 pairs at 2.47 Å, 1/3 of the Mn2–Mn4 pairs at 2.51 Å and 2/3 of the Mn4–Ti1 pairs at 2.86 Å (0.9 μB on Ti)", "energy_meV_per_magnetic_atom": -100}, {"order": "Mn opposed to Ti (spins opposed in none of the Mn3–Mn3 pairs at 2.43 Å, none of the Mn1–Mn4 pairs at 2.47 Å, none of the Mn2–Mn4 pairs at 2.51 Å and all of the Mn4–Ti1 pairs at 2.86 Å) (1.4 μB on Ti)", "energy_meV_per_magnetic_atom": 0}]}, "structure": {"cell": {"a": 5.033, "c": 8.006}, "sites": [["Hf", "1a", 0, 0, 0], ["Ti", "1a", 0, 0, 0.3674], ["Ti", "1b", "1/3", "2/3", 0.5013], ["Ti", "1b", "1/3", "2/3", 0.8566], ["Mn", "1c", "2/3", "1/3", 0.4321], ["Mn", "1c", "2/3", "1/3", 0.9306], ["Mn", "3d", 0.4944, 0.5056, 0.1854], ["Mn", "3d", 0.8383, 0.1617, 0.6783]], "relaxed_in": "r²SCAN", "starting_structure": "a guess, made by putting other elements into another crystal's structure, and relaxing or resizing it with learned potentials"}, "ground_state": {"method": "r²SCAN", "program": "dft", "energy_above_hull_meV_per_atom": 0}, "notes_on_the_results": {"notes": ["By their coarse meshes of k-points, the list's energies can be several meV off.", "Spins are opposed in 2/3 of the Mn3–Mn3 pairs at 2.43 Å and in 2/3 of the Mn4–Mn4 pairs at 2.44 Å.", "This is the lowest state found from 84 collinear starts. The list's distances and energies, per Mn, are from rougher runs with fewer k-points, on one structure close to the final one. With the two compared states relaxed and with the full k-points, this state lies 159 meV per Mn below the state that parallel spins led to. Some spins of a parallel start turned over by themselves, so there is no relaxed parallel state to compare with. The list leaves out further states, from −77 up.", "By our own fit to the orders' energies, the couplings compete. So a non-collinear order, which this search leaves out, is likely to be lower.", "In its magnetic order, a distortion strains the crystal by up to 1.5% and shifts atoms by up to 0.10 Å, which is averaged out in the structure that is given."]}}